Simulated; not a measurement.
{"series": "Single impacts of Cl on a rearranged form of amorphous Si₃N₄ with NH₂ and NH, along the normal, aimed at point 1 of an evenly scattered sequence", "what_changes": "the impact's energy", "about": "These values are gathered from the members' own records, and the series may have further members that aren't given here. A pair of members is compared in the methods that have both. The methods disagree on it if two put it in opposite orders, each by more than any stated margin, and it's otherwise too close to tell if one is within that margin. Signs are counted likewise. A percentage is null where the mean size is within the margin. Agreement between methods doesn't show that they're right.", "quantities": [{"quantity": "the share of its energy that the projectile takes away, in %", "methods_and_checks": ["Each value is from one trajectory of a neutral atom into a slab at rest, by Born–Oppenheimer dynamics in VASP in the functional that is named. It hasn't been checked against measurements. The periodic cells are small, which can change what leaves and the damage. Such cells were tested against much larger ones with Ar, on a learned potential. Where either cell lost an atom off its top, both lost as many in about 70%. The counts of broken bonds differed by 28% of their mean. Bonds are judged by distance."], "members": [{"member": "5 eV", "note": "In r²SCAN: The Cl is reflected, but lacks 0.43 eV along the normal to get away, and so would fall back and probably bond, which wasn't followed. Nothing else leaves within 375 fs. No bond is left broken or new. Its own record lists a doubt.", "r²SCAN": 0.0}, {"member": "25 eV", "note": "In r²SCAN: The Cl stays, and once relaxed lies 1.3 Å beneath the host's top, 2.25 Å from the nearest H. Nothing leaves within 556 fs. Once relaxed, atoms of the slab that have moved by over 1 Å: 1 H (it began 1.4 Å beneath the host's top). The furthest move is 1.05 Å. Bonds between its remaining atoms that are broken: none. New ones: none.", "r²SCAN": 0.0}]}, {"quantity": "the projectile's greatest depth beneath the host's highest atom, in Å", "methods_and_checks": ["Each value is from one trajectory of a neutral atom into a slab at rest, by Born–Oppenheimer dynamics in VASP in the functional that is named. It hasn't been checked against measurements."], "members": [{"member": "5 eV", "note": "Its own record lists a doubt.", "r²SCAN": 3.35}, {"member": "25 eV", "r²SCAN": 4.43}]}, {"quantity": "the greatest kinetic energy of any of the slab's atoms, in eV", "methods_and_checks": ["Each value is from one trajectory of a neutral atom into a slab at rest, by Born–Oppenheimer dynamics in VASP in the functional that is named. It hasn't been checked against measurements."], "members": [{"member": "5 eV", "note": "Its own record lists a doubt.", "r²SCAN": 0.32}, {"member": "25 eV", "r²SCAN": 3.86}]}, {"quantity": "the potential energy at the step with the greatest force on the projectile, in eV", "methods_and_checks": ["Single points in VASP on structures from one r²SCAN trajectory for each member, counted from the slab at rest and the projectile far away. All the methods share those structures, and what an impact leaves is partly chance, so their agreement doesn't make a jump between members a trend. No such energy has been checked against a measurement."], "members": [{"member": "5 eV", "note": "Its own record lists a doubt.", "r²SCAN": 2.47, "r²SCAN+rVV10": 2.23, "PBEsol": 1.79, "RPBE": 3.0}, {"member": "25 eV", "r²SCAN": 10.88, "r²SCAN+rVV10": 10.64, "PBEsol": 9.89, "RPBE": 11.54}], "agreement": {"margin": 0.2, "all methods": {"on_each_member's_sign": {"agree": 2, "disagree": 0}, "on_each_pair's_order": {"agree": 1, "disagree": 0}}, "r²SCAN+rVV10 against r²SCAN": {"on_each_member's_sign": {"agree": 2, "disagree": 0}, "on_each_pair's_order": {"agree": 1, "disagree": 0}, "mean_difference": -0.24, "mean_absolute_difference_as_percent_of_the_mean_size": 3.6, "mean_absolute_difference_in_changes_between_members_as_percent_of_their_mean_size": 0.0}, "PBEsol against r²SCAN": {"on_each_member's_sign": {"agree": 2, "disagree": 0}, "on_each_pair's_order": {"agree": 1, "disagree": 0}, "mean_difference": -0.835, "mean_absolute_difference_as_percent_of_the_mean_size": 12.5, "mean_absolute_difference_in_changes_between_members_as_percent_of_their_mean_size": 3.7}, "RPBE against r²SCAN": {"on_each_member's_sign": {"agree": 2, "disagree": 0}, "on_each_pair's_order": {"agree": 1, "disagree": 0}, "mean_difference": 0.595, "mean_absolute_difference_as_percent_of_the_mean_size": 8.9, "mean_absolute_difference_in_changes_between_members_as_percent_of_their_mean_size": 1.5}}}]}